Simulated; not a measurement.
{"formula": "La2NiGa7", "space_group": "I4_1md", "property": "plasma frequency and Fermi velocity", "method": {"name": "r²SCAN", "program": "The DFT code and BoltzTraP2 26.3.1", "known_error": "In our tests on 28 metals, its plasma frequencies missed the measured ones by 13% in the median and were mostly too high, most of all in the magnets Fe and FeSn, at 1.7 and 2.6 times the measured."}, "notes": ["BoltzTraP2 interpolated the bands from 918 irreducible k-points. The sums over the Fermi surface are at 300 K, without spin–orbit coupling. The plasma frequency is Drude's, unscreened. All electrons are taken to have one mean free path λ, which isn't calculated. Correlations that make electrons heavier are left out."], "caution": "The crystal's structure or ground state is in some doubt; see the notes after the results.", "values": {"plasma_frequency_eV": 3.48, "rms_fermi_velocity_1e5_m_per_s": 6.17, "resistivity_times_mean_free_path_1e-16_ohm_m2": 27.1, "lowest_plasma_frequency_eV": 3.36, "highest_plasma_frequency_eV": 3.54, "resistivity_times_mean_free_path_along_best_axis_1e-16_ohm_m2": 26.5, "resistivity_times_mean_free_path_along_worst_axis_1e-16_ohm_m2": 28.3}, "structure": {"cell": {"a": 6.143, "c": 20.609}, "sites": [["La", "4a", 0, 0, 0], ["La", "4a", 0, 0, 0.4963], ["Ni", "4a", 0, 0, 0.6797], ["Ga", "4a", 0, 0, 0.1813], ["Ga", "4a", 0, 0, 0.3031], ["Ga", "4a", 0, 0, 0.793], ["Ga", "16c", 0.2317, 0.2582, 0.8723]], "relaxed_in": "r²SCAN", "starting_structure": "a guess, made by putting other elements into another crystal's structure, and relaxing or resizing it with learned potentials"}, "ground_state": {"method": "r²SCAN", "program": "dft", "energy_above_hull_meV_per_atom": 0, "magnetic_order": "none"}, "notes_on_the_results": {"notes": ["The plasma frequency is 3.54 eV in the ab plane and 3.36 along c, with a root mean square of 3.48. On their own k-mesh, these sums have 0.24 states per eV and atom at the Fermi level.", "The resistivity times λ is 26.5 × 10⁻¹⁶ Ω m² in the ab plane and 28.3 along c, with a harmonic mean of 27.1.", "The remaining notes are on the crystal's structure and ground state.", "Learned potentials relaxed some other structures of this formula and put them higher, and DFT didn't calculate them, so one may still be lower."]}, "run_times": {"this_property": ["r²SCAN single point with band energies, 9 runs (20 atoms, 147 k-points): from 18 s (bands at 30 k-points) to 4.9 min (bands at 918 k-points) on 16 vCPUs, summing to 14 min.", "BoltzTraP2, band interpolation and Boltzmann transport, 5 runs (20 atoms): from 4 s (7 bands, 30 irreducible k-points) to 16 s (8 bands, 918 irreducible k-points) on 4 vCPUs (AMD EPYC), summing to 38 s.", "Together these used 3.8 vCPU-hours."]}}